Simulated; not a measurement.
{"formula": "Y10Si3Sb3", "space_group": "P-62m", "property": "Bader charges", "method": {"name": "r²SCAN, with Bader's analysis of an all-electron density by linearised augmented plane waves (LAPW), on the structure that was relaxed by PAW", "program": "The DFT code, after a first analysis in the DFT code", "known_error": "LAPW is used since a first analysis by PAW showed a very flat density between the atoms. There a small change of the density can create, remove or multiply the electrons outside the atoms, and the DFT code warns that even a small error or strain can change an atom's charge by over 1 e. We give no figure for LAPW's own error, and these values are for one functional, one volume and one k-mesh, and for its default basis. A larger basis can still change or remove a faint maximum."}, "notes": ["Sites are numbered by element in the order of the structure's list, and are given only where an element's atoms differ by 0.05 e or more.", "A Bader charge is not an oxidation state: in a salt it's usually smaller, and in an alloy it also counts how the atoms share the space.", "Our own script averages the atoms' charges, and gives any maximum of the density on a bond between two like atoms of a non-metal or metalloid to those atoms.", "Electrons between the atoms, as in an electride, count as an atom's unless the density has a maximum there.", "The values leave out spin–orbit coupling."], "values": {"mean_charges_e": {"Y": 1.37, "Si": -2.33, "Sb": -2.1}, "charges_of_unlike_sites_e": {"Y1": 1.42, "Y2": 1.28, "Y3": 1.41}, "mean_basin_volumes_Å3": {"Y": 19.1, "Si": 35.8, "Sb": 38.7}, "electrons_outside_the_atoms_per_formula_unit": 0.46}, "structure": {"cell": {"a": 8.709, "c": 6.39}, "sites": [["Y", "3f", 0.2453, 0, 0], ["Y", "3g", 0.7564, 0, 0.5], ["Y", "4h", "1/3", "2/3", 0.24], ["Si", "3f", 0.6118, 0, 0], ["Sb", "3g", 0.3941, 0, 0.5]], "relaxed_in": "r²SCAN", "starting_structure": "a guess, made by putting other elements into another crystal's structure, and relaxing or resizing it with learned potentials"}, "ground_state": {"method": "r²SCAN", "program": "dft", "energy_above_hull_meV_per_atom": 33, "magnetic_order": "none"}, "notes_on_the_results": {"notes": ["The density has maxima away from the nuclei, whose 0.46 electrons per formula unit belong to no atom.", "Those maxima are faint: on the way to a nearby nucleus the density falls by at most 0.037%. The charges of a formula unit's atoms add up to the electrons outside the atoms, and so depend on them too.", "Without the faint maxima, the charge of one of Y's sites would be about 0.15 e lower, by a rough estimate that shares each maximum equally among its nearest atoms.", "A run by PAW on the same build, with a cutoff of 700 eV, has 0.46 electrons per formula unit outside the atoms, and the same charges within 0.01 e."]}, "run_times": {"this_property": ["r²SCAN single point with Bader charges (16 atoms, 288 k-points): 63 s on 4 vCPUs (AMD EPYC).", "r²SCAN all-electron LAPW single point with Bader charges (16 atoms, 288 k-points): 5.0 min on 4 vCPUs (Intel Xeon).", "r²SCAN single point with Bader charges (16 atoms, 288 k-points, 700 eV cutoff): 64 s on 4 vCPUs (Intel Xeon).", "Together these used 29 vCPU-minutes."]}}